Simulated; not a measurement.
{"material": "R-3m Sr₂NBr(10-11) on P4₂/mnm MgF₂(100)", "family": "junctions of semiconductors and insulators", "design": {"substrate": "MgF2", "film": "Sr2NBr", "fit": 1}, "method": "One abrupt interface between two stoichiometric slabs in vacuum, at 0 K, with the film strained to the substrate. Indices are on the axes of each space group's standard setting. Each crystal was relaxed beforehand in r²SCAN+rVV10 in VASP. The learned potential PET-MAD ranked its faces and endings, and with D3 chose the arrangement, and but for magnetic metals and some other magnets set the film's thinning and inner displacements and each slab's far face, which DFT holds as they are. r²SCAN+rVV10 in our DFT code (PAW, 480 eV, dipole correction) relaxed up to 6 Å on each side of the interface, and the same atoms of each slab alone, for up to three pairs of endings. The values are those of the pair with the highest work of separation less the cost of its two cuts, which is the potential's less what the bare slabs gain in DFT. Band edges are those of the unstrained bulk crystals in HSE06, plus any spin–orbit shift from r²SCAN in VASP, lined up by the atoms' potentials in each slab's middle, and followed to the interface along any field there.", "check_against_measurements": {"summary": "The valence offsets were compared with published measurements on 103 pairs, whatever face was measured, and the conduction offsets on 40, many of them derived from measured gaps. They were 0.91 and 0.93 eV off (root mean square). Half of the valence offsets were within 0.38 eV, but 19 missed by over 1 eV, and the worst by 3.9 eV. Sorted afterwards, those with a face that is said to be made neutral by a partly filled plane, or with a warning of a field, did no better than predicting no change, and those with a gap of over 6 eV were about 1.2 eV off. The work and the dipole are unchecked. About a fifth of the library was added after this comparison: most of its magnets, ordered alloys and semimetals, every crystal of over 24 atoms, and those with Pr, Nd or a noble gas.", "properties": {"valence offset": {"bar": "missed, with a mean error in a change of 0.92 eV, against a bar of 0.35 and 1.76 for predicting no change", "least_change_taken_as_resolved": "0.95 eV"}, "conduction offset": {"bar": "missed, with a mean error in a change of 0.70 eV, against a bar of 0.35 and 1.42 for predicting no change", "least_change_taken_as_resolved": "0.95 eV"}}}, "known_limit": "Our DFT code often warns that a k-mesh, which is shifted off Γ, lacks the crystal's symmetry. For 107 bulk crystals with that warning, the HSE06 gaps were within 0.1 eV of VASP's. Its effect on the slabs is untested.", "warnings": ["Nothing tests how far the two crystals would react in time, or whether this interface could be grown. Other faces, endings or oxygen contents can give very different values."], "caution": "Some of these results are doubtful; see the notes after them.", "substrate": {"formula": "MgF2", "space_group": "P4_2/mnm", "lattice_lengths_A": [4.586, 4.586, 3.027], "face": "(100)", "cells_in_the_ending": 1, "outer_planes_before_relaxing": "F, Mg at 0.9 Å, F at 1.8 Å, F at 2.3 Å", "on_the_relaxed_bare_face": "each element's outermost atom lies at a depth of 0.0 Å for F and 1.0 Å for Mg", "hse06_gap_eV": 9.63, "r2scan_rvv10_gap_without_spin_orbit_coupling_eV": 8.14, "spin_orbit_coupling_included": false, "bare_ionisation_energy_eV": 11.62, "bare_electron_affinity_eV": 1.98}, "film": {"formula": "Sr2NBr", "space_group": "R-3m", "lattice_lengths_A": [3.923, 3.923, 21.849], "face": "(10-11)", "cells_in_the_ending": 2, "outer_planes_before_relaxing": "Br, Sr₂ at 0.8 Å, N₂ at 1.7 Å, Sr₂ at 2.6 Å", "on_the_relaxed_bare_face": "each element's outermost atom lies at a depth of 0.0 Å for Br, 1.1 Å for Sr and 2.1 Å for N", "note": "The lattice lengths are the unstrained crystal's, and the bare levels the strained film's.", "hse06_gap_eV": 2.88, "r2scan_rvv10_gap_without_spin_orbit_coupling_eV": 2.2, "spin_orbit_coupling_included": true, "bare_ionisation_energy_eV": 3.8, "bare_electron_affinity_eV": 0.92}, "fit": "2 cells of Sr₂NBr(10-11) on 4 of MgF₂(100), with [1-210] along [01-2], in 55.5 Å² and 144 atoms; the film is strained by −0.4% and −3.6% in the plane and +1.4% along its normal", "values": {"valence_offset_eV": 7.42, "conduction_offset_eV": 0.67, "work_of_separation_J_per_m2": 0.53, "shortest_distance_across_A": 2.57, "interface_dipole_eV": -0.4, "alignment": "staggered (type II), with the lower conduction edge in MgF₂ and the higher valence edge in Sr₂NBr"}, "standard_errors": {}, "definitions": {"valence_offset_eV": "The film's valence edge less the substrate's.", "conduction_offset_eV": "The film's conduction edge less the substrate's.", "work_of_separation_J_per_m2": "The energy to part the interface into two relaxed slabs, with the film still strained.", "shortest_distance_across_A": "The shortest distance between an atom of the substrate and one of the film.", "interface_dipole_eV": "How far joining raises the film's levels against the substrate's, from where a common vacuum level puts them."}, "search": ["the learned potential PET-MAD, with D3's dispersion, relaxed 32 placings, and has a work of separation of 0.71 J/m² for this one", "MgF₂ ends, before relaxing and in one cell of its face, in F, Mg at 0.9 Å, F at 1.8 Å, F at 2.3 Å", "Sr₂NBr(10-11) is made neutral by a partly filled outer plane, and ends, before relaxing and in 2 cells of its face, in Br, Sr₂ at 0.8 Å, N₂ at 1.7 Å, Sr₂ at 2.6 Å"], "other_endings": [], "bonding": "shortest distance across 2.57 Å (Sr–F, the film's atom first); contacts within 1.17 times their covalent radii and 0.7 Å of both atoms' shortest: Sr–F 5.4 per nm² at 2.57–2.84 Å, Br–Mg 1.8 per nm² at 2.59 Å", "structure": {"cell_A": [[6.053, 4.586, 0.0], [-6.053, 4.586, 0.0], [0.0, 0.0, 53.76]], "symbols": "F Mg F F Mg F F Mg F F Mg F F Mg F F Mg F F Mg F F Mg F F Mg F F Mg F F Mg F F Mg F F Mg F F Mg F F Mg F F Mg F F Mg F F Mg F F Mg F F Mg F F Mg F F Mg F F Mg F F Mg F F Mg F F Mg F F Mg F F Mg F F Mg F F Mg F F Mg F F Mg F Br Sr Sr N N Sr Sr Br Br Sr Sr N N Sr Sr Br Br Sr Sr N N Sr Sr Br Br Sr Sr N N Sr Sr Br Br Sr Sr N N Sr Sr Br Br Sr Sr N N Sr Sr Br", "substrate_atoms": 96, "positions_from_the_learned_potential_A": [[-3.03, 6.22, 6.81], [-1.51, 6.82, 7.79], [3.03, 3.31, 8.64], [-1.51, 5.54, 9.25], [-3.03, 4.59, 10.13], [4.54, 3.66, 11.02], [-3.03, 5.96, 11.54], [-1.51, 6.88, 12.44], [3.03, 3.2, 13.35], [-1.51, 5.49, 13.83], [-3.03, 4.59, 14.73], [4.54, 3.68, 15.64], [-3.03, 5.97, 16.12], [-1.51, 6.88, 17.03], [3.03, 3.2, 17.93], [-1.51, 5.49, 18.42], [-3.03, 4.59, 19.32], [4.55, 3.69, 20.29], [-3.01, 5.97, 20.74], [-1.51, 6.84, 21.65], [3.06, 3.2, 22.57], [-1.53, 5.53, 23.17], [-3.02, 4.49, 23.91], [4.6, 4.26, 25.04], [-0.0, 1.64, 6.81], [1.51, 2.24, 7.79], [-0.0, 3.31, 8.64], [-4.54, 5.54, 9.25], [-0.0, 0.0, 10.13], [1.51, 3.66, 11.02], [0.0, 1.37, 11.54], [1.51, 2.29, 12.44], [-0.0, 3.2, 13.35], [-4.54, 5.49, 13.83], [0.0, 0.0, 14.73], [1.51, 3.68, 15.64], [-0.0, 1.39, 16.12], [1.51, 2.29, 17.03], [-0.0, 3.2, 17.93], [-4.54, 5.49, 18.42], [0.0, 0.0, 19.32], [1.51, 3.71, 20.27], [0.0, 1.4, 20.74], [1.52, 2.32, 21.6], [0.03, 3.19, 22.62], [-4.49, 5.5, 22.96], [0.02, 0.07, 23.81], [1.68, 3.68, 24.96], [-0.0, 6.22, 6.81], [1.51, 6.82, 7.79], [-0.0, 7.89, 8.64], [1.51, 5.54, 9.25], [-0.0, 4.59, 10.13], [-4.54, 3.66, 11.02], [0.0, 5.96, 11.54], [1.51, 6.88, 12.44], [0.0, 7.78, 13.35], [1.51, 5.49, 13.83], [0.0, 4.59, 14.73], [-4.54, 3.68, 15.64], [0.0, 5.97, 16.12], [1.51, 6.88, 17.03], [0.0, 7.78, 17.93], [1.51, 5.49, 18.42], [0.0, 4.59, 19.32], [-4.55, 3.68, 20.28], [-0.0, 5.93, 20.78], [1.5, 6.83, 21.63], [0.01, 7.75, 22.62], [1.49, 5.55, 23.21], [-0.02, 4.47, 24.17], [-4.59, 4.46, 25.15], [3.03, 6.22, 6.81], [-1.51, 2.24, 7.79], [-3.03, 3.31, 8.64], [4.54, 5.54, 9.25], [3.03, 4.59, 10.13], [-1.51, 3.66, 11.02], [3.03, 5.96, 11.54], [-1.51, 2.29, 12.44], [-3.03, 3.2, 13.35], [4.54, 5.49, 13.83], [3.03, 4.59, 14.73], [-1.51, 3.68, 15.64], [3.03, 5.97, 16.12], [-1.51, 2.29, 17.03], [-3.03, 3.2, 17.93], [4.54, 5.49, 18.42], [3.03, 4.59, 19.32], [-1.51, 3.71, 20.27], [3.02, 5.95, 20.76], [-1.51, 2.33, 21.6], [-3.08, 3.16, 22.56], [4.53, 5.55, 22.99], [3.04, 4.58, 23.9], [-1.63, 3.6, 24.86], [4.08, 3.95, 46.95], [-2.03, 5.58, 45.91], [0.9, 7.81, 45.91], [-2.86, 3.45, 44.91], [0.19, 5.71, 44.9], [2.72, 5.56, 44.34], [-0.38, 3.33, 44.13], [2.68, 2.52, 43.46], [-0.31, 0.25, 43.45], [-3.35, 4.04, 42.53], [-0.27, 6.36, 42.51], [2.14, 6.28, 41.63], [-0.88, 3.99, 41.66], [1.53, 3.97, 40.76], [-1.5, 1.68, 40.76], [-4.51, 5.5, 39.98], [-1.49, 7.79, 39.98], [1.54, 7.03, 39.19], [-1.48, 4.74, 39.19], [0.94, 4.72, 38.28], [-2.08, 2.43, 38.28], [0.34, 2.42, 37.36], [3.36, 4.71, 37.36], [0.35, 8.53, 36.57], [-2.68, 6.24, 36.57], [0.35, 5.48, 35.78], [-2.68, 3.18, 35.78], [-0.25, 3.17, 34.87], [2.78, 5.46, 34.87], [-0.85, 0.86, 33.95], [2.17, 3.16, 33.95], [-0.84, 6.98, 33.17], [-3.87, 4.69, 33.17], [-0.84, 3.92, 32.38], [2.19, 6.22, 32.38], [-1.45, 1.6, 31.54], [1.57, 3.9, 31.55], [3.99, 3.84, 30.61], [1.0, 1.56, 30.6], [-2.05, 5.37, 29.66], [1.03, 7.66, 29.73], [-1.98, 2.3, 28.9], [0.99, 4.61, 28.94], [3.48, 4.5, 28.3], [0.49, 2.16, 28.27], [2.66, 2.53, 27.09], [5.78, 4.57, 27.28], [-0.28, 6.08, 26.3]], "relaxed_positions_A": [[-3.03, 6.22, 6.81], [-1.51, 6.82, 7.79], [3.03, 3.31, 8.64], [-1.51, 5.54, 9.25], [-3.03, 4.59, 10.13], [4.54, 3.66, 11.02], [-3.03, 5.96, 11.54], [-1.51, 6.88, 12.44], [3.03, 3.2, 13.35], [-1.51, 5.49, 13.83], [-3.03, 4.59, 14.73], [4.54, 3.68, 15.64], [-3.03, 5.97, 16.12], [-1.51, 6.88, 17.03], [3.03, 3.2, 17.93], [-1.51, 5.49, 18.42], [-3.03, 4.59, 19.32], [4.55, 3.67, 20.24], [-3.01, 5.98, 20.71], [-1.5, 6.84, 21.67], [3.07, 3.23, 22.53], [-1.53, 5.51, 23.13], [-3.01, 4.49, 23.94], [4.61, 4.24, 25.02], [-0.0, 1.64, 6.81], [1.51, 2.24, 7.79], [-0.0, 3.31, 8.64], [-4.54, 5.54, 9.25], [-0.0, 0.0, 10.13], [1.51, 3.66, 11.02], [0.0, 1.37, 11.54], [1.51, 2.29, 12.44], [0.0, 3.2, 13.35], [-4.54, 5.49, 13.83], [0.0, 0.0, 14.73], [1.51, 3.68, 15.64], [0.0, 1.39, 16.12], [1.51, 2.29, 17.03], [0.0, 3.2, 17.93], [-4.54, 5.49, 18.42], [0.0, 0.0, 19.32], [1.52, 3.69, 20.22], [0.01, 1.41, 20.71], [1.53, 2.33, 21.62], [0.03, 3.23, 22.55], [-4.49, 5.51, 22.97], [0.03, 0.05, 23.85], [1.68, 3.62, 24.88], [-0.0, 6.22, 6.81], [1.51, 6.82, 7.79], [-0.0, 7.89, 8.64], [1.51, 5.54, 9.25], [-0.0, 4.59, 10.13], [-4.54, 3.66, 11.02], [0.0, 5.96, 11.54], [1.51, 6.88, 12.44], [0.0, 7.78, 13.35], [1.51, 5.49, 13.83], [0.0, 4.59, 14.73], [-4.54, 3.68, 15.64], [0.0, 5.97, 16.12], [1.51, 6.88, 17.03], [0.0, 7.78, 17.93], [1.51, 5.49, 18.42], [0.0, 4.59, 19.32], [-4.55, 3.66, 20.23], [-0.0, 5.94, 20.75], [1.5, 6.83, 21.65], [0.01, 7.77, 22.58], [1.51, 5.54, 23.17], [-0.0, 4.44, 24.18], [-4.57, 4.41, 25.13], [3.03, 6.22, 6.81], [-1.51, 2.24, 7.79], [-3.03, 3.31, 8.64], [4.54, 5.54, 9.25], [3.03, 4.59, 10.13], [-1.51, 3.66, 11.02], [3.03, 5.96, 11.54], [-1.51, 2.29, 12.44], [-3.03, 3.2, 13.35], [4.54, 5.49, 13.83], [3.03, 4.59, 14.73], [-1.51, 3.68, 15.64], [3.03, 5.97, 16.12], [-1.51, 2.29, 17.03], [-3.03, 3.2, 17.93], [4.54, 5.49, 18.42], [3.03, 4.59, 19.32], [-1.51, 3.69, 20.23], [3.03, 5.96, 20.73], [-1.5, 2.34, 21.63], [-3.08, 3.2, 22.51], [4.55, 5.54, 22.98], [3.05, 4.59, 23.93], [-1.61, 3.52, 24.75], [4.03, 3.94, 46.93], [-2.07, 5.57, 45.89], [0.85, 7.8, 45.89], [-2.91, 3.44, 44.9], [0.15, 5.7, 44.88], [2.68, 5.55, 44.32], [-0.42, 3.32, 44.11], [2.63, 2.51, 43.44], [-0.36, 0.24, 43.43], [-3.39, 4.03, 42.51], [-0.31, 6.35, 42.49], [2.1, 6.27, 41.61], [-0.93, 3.98, 41.64], [1.49, 3.96, 40.74], [-1.54, 1.67, 40.74], [-4.56, 5.49, 39.96], [-1.53, 7.78, 39.96], [1.5, 7.02, 39.17], [-1.53, 4.73, 39.17], [0.9, 4.71, 38.26], [-2.13, 2.42, 38.26], [0.29, 2.41, 37.34], [3.32, 4.7, 37.34], [0.3, 8.52, 36.56], [-2.72, 6.23, 36.56], [0.31, 5.47, 35.77], [-2.72, 3.17, 35.77], [-0.29, 3.16, 34.86], [2.73, 5.45, 34.86], [-0.9, 0.85, 33.94], [2.13, 3.15, 33.94], [-0.89, 6.97, 33.15], [-3.91, 4.68, 33.15], [-0.89, 3.91, 32.36], [2.14, 6.21, 32.36], [-1.5, 1.6, 31.46], [1.52, 3.9, 31.49], [3.95, 3.8, 30.62], [0.97, 1.53, 30.61], [-2.1, 5.36, 29.57], [0.98, 7.64, 29.68], [-2.02, 2.28, 28.98], [0.95, 4.6, 28.96], [3.43, 4.48, 28.29], [0.45, 2.15, 28.25], [2.61, 2.51, 27.1], [5.73, 4.56, 27.31], [-0.29, 6.08, 26.17]], "largest_force_eV_per_A": 0.069}, "notes_on_the_results": {"warnings": ["Sr₂NBr's bare levels, and so the dipole, are those of its partly filled plane, and may be far from a real surface's. So may the line-up, where the crystals hardly bond."]}, "run_times": ["structure search with the learned potential PET-MAD and D3 (144 atoms): 279 s on 16 vCPUs (AMD EPYC).", "r²SCAN+rVV10 potentials and edges of a bulk crystal in our DFT code, 2 runs (4 to 6 atoms): 3 to 6 s each on 16 vCPUs (AMD EPYC, Intel Xeon).", "HSE06 band edges of a bulk crystal in our DFT code, 2 runs (4 to 6 atoms): 5 to 7 s each on 16 vCPUs (AMD EPYC, Intel Xeon).", "r²SCAN+rVV10 relaxation of a slab in our DFT code, 3 runs (48 to 144 atoms): 56 to 687 s each on 16 vCPUs (AMD EPYC, Intel Xeon).", "r²SCAN+rVV10 single point of a slab in our DFT code, 3 runs (48 to 144 atoms): 69 to 333 s each on 16 vCPUs (Intel Xeon)."]}